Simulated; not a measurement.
{"film": "amorphous In–Ga–Zn oxide (In:Ga:Zn = 1:4:1)", "defect": "one H in an oxygen vacancy", "series": "Single H atoms in oxygen vacancies in amorphous In–Ga–Zn oxide (In:Ga:Zn = 1:4:1), from site to site", "method": "Plane-wave PAW DFT in our DFT code, at the one k-point (¼, ¼, ¼) and at the film's own fixed lattice. r²SCAN found the structures, with the middle of a smooth cutoff at 330 eV in the searches and then at 540 eV. HSE06, DD-PBE0 and HISS are single points at those structures, at 510 eV. DD-PBE0 has 1/ε∞ = 0.294 of exact exchange, by the film's calculated ε∞, and HISS is a double range-separated hybrid. An even number of electrons was relaxed without spin, and then tested for a lower magnetic state in r²SCAN, but in the hybrids only at saddles with a narrow gap. \"HSE06, relaxed\" is no single point, but has each structure converged again in HSE06. At each charge DFT relaxed starting structures about the site, and for a full shell that stayed there a learned potential proposed more. The lowest form at the site was taken, which needn't be the lowest in the cell. Where hops were searched, it then settled, step by step, into any lower minimum that it reaches with its electrons kept, either over less than 0.2 eV or, if that minimum is no hop away, by a way no higher than its lowest hop. Values are for the settled form unless they say otherwise. Only forms with the H on metal were searched, and a hydroxyl beside trapped electrons may lie lower. Further electrons count as the defect's if a metal within 4.2 Å of the H has a good share of them, so their trap may be a new bond beside it. Some starts at −1 moved metals or an O by 1 to 3 Å to make room for one, and how fast such a form arises is unknown. The learned potential followed up only the first round of those starts, and only where that gave a new or lower form. A hop moves an O or H by over 1.5 Å to another site, or changes what an H is bonded to. It keeps any trapped electrons at every minimum and saddle on its way, and in r²SCAN has a barrier back of at least 0.15 eV. Its barrier is r²SCAN's highest saddle over the start, with no zero-point energy or correction for images. Where it has several, those within 0.1 eV of that one were tested too, and some lower ones, as where its prefactor is large. Its rate adds the waiting time over any of them that lengthens the wait by a quarter or more in some method. An untested one may still be the slowest. A rate is along that one way, and counts no time in any minimum but the start. A hop's end may fall further. A single hop may be undone, so these aren't the activation energies of diffusion. Climbing-image nudged elastic bands (NEBs) ran towards the likeliest neighbouring minima. A saddle was sought at each hump, and any that converged was relaxed down both sides, until saddles, or NEBs with no hump, joined the two ends, or a few rounds had run. The lowest hops found are given, with each sort of end in turn. Rates are from harmonic transition-state theory with quantum modes and no thermal expansion, times Skodje and Truhlar's tunnelling factor for a parabolic barrier. A prefactor is one saddle's rate divided by exp(−barrier/kT), so it includes the zero-point energy, which the barrier leaves out. Every method's rate has r²SCAN's prefactor, in which any other mode within 15 cm⁻¹ of zero counts as 15. The modes are the whole cell's, at the lower cutoff. Structures and charges are r²SCAN's. In, Ga and Zn count as bonded to O within 2.65, 2.35 and 2.5 Å, and to H within 2.45, 2.2 and 2.25. A bond to O is broken or made if it passes that by 0.15 Å on both sides. Coordinates are in Å from the O, the vacant site, the H or the middle of two H.", "film's_making": "The film is modelled by 8 cubic, periodic and stoichiometric cells of 174 atoms, with no surface and no hydrogen of their own. A learned potential cooled each from a melt, at 10 K/ps from 1,900 to 700 K, at no pressure. r²SCAN relaxed the cells to zero pressure, though a cube keeps a shear stress of about 1 GPa, and aged them: it put a vacancy (neutral, and +2) or a proton at each O, or a hydride beside each metal atom, relaxed, undid that and relaxed again, and kept any form that was over 0.04 eV lower with no O–O or metal–metal bond. A wider search can still find lower ones. A sputtered or ALD film isn't made so, and its structure may differ.", "known_errors": "At 34 sites r²SCAN's search was repeated with twice the effort and another seed. Of their 50 lowest barriers, 37 stayed within 0.05 eV. The rest moved by a median of 24%, and three several-fold, mostly as the defect began in another form. At the full cutoff and with opposite finite differences, 12 hops' r²SCAN prefactors moved by 0.08 of a decade (root mean square; 20%), but the harmonic approximation itself wasn't tested. Converged again in cells eight times as large, in r²SCAN at the lower cutoff, 61 barriers moved by 0.10 eV (root mean square; 12% of their mean), and most where the defect rearranges the film widely. Nine more had saddles whose filled level lay over r²SCAN's conduction edge or within 0.3 eV of it, and at least four of those ionised. Even with their electrons kept at the defect, the nine fell by 25% on average (17% in HSE06 at those structures), and two by over 75%. At the same structures, 31 r²SCAN barriers differed in VASP by 0.05 eV (root mean square; 6%). Against the RPA at the same structures, 36 barriers of defects with H were on average 12% lower in r²SCAN, and 7 to 8% in HSE06 and DD-PBE0, while HISS's scattered by 12%. For 24 of bare vacancies, the root mean square difference was 5% in HSE06 and DD-PBE0, 10% in r²SCAN and 14% in HISS.", "lab_check": "We found no measured barrier or rate that is known to be this defect's, so these values are unchecked. Models of films' anneals and transistors' drift that were built on like calculations have missed their tests against measurements.", "cell": {"atoms": "In12 Ga48 Zn12 O102", "side_Å": 12.89, "film's_density_g/cm³": 5.53}, "site": "cell 7, site 161 (InGaZn2), an O that was chosen at random, apart from its cell's others", "charges": [{"charge": "+1", "start": {"vacant_O_site_in_the_perfect_film": {"its_metals_(and_how_many_O_each_has)": "Zn at 1.96 Å (4 O), Zn at 1.98 Å (5 O), Ga at 2.02 Å (6 O), In at 2.17 Å (6 O)", "Bader_charge_e": -1.29, "electron's_potential_energy_over_the_mean_at_O_eV": 0.05}, "hydrogen_is": "H on metal", "hydrogen": [{"nearest_O_Å": 2.613, "its_metals": "Zn at 1.71 Å (3 O), Zn at 1.79 Å (4 O), In at 2.32 Å (5 O)", "Bader_charge_e": -0.47}]}, "search": "49 relaxations at neighbouring places, 46 NEBs and 48 saddles", "ionising": "It can give electrons to the conduction band, as it becomes a hydroxyl. In r²SCAN the lowest such way found has its top 2.21 eV over the start. That is only an upper bound, and has no rate, since the band lies well over its true edge at this k-point.", "hops": [{"hop": "H moves among the metals", "saddles_on_the_way": 3, "H_moves_Å": [2.08], "film's_change": {"furthest_move": "O by 1.29 Å", "move_over_0.5_Å": "2 O", "bonds_broken": "1 Ga–O", "bonds_made": "1 Zn–O"}, "saddle": {"its_unstable_mode_moves_most": "O", "hydrogen": [{"nearest_O_Å": 2.246, "its_metals": "Zn at 1.57 Å (3 O), Zn at 1.60 Å (4 O)", "Bader_charge_e": -0.39}], "moving_O's_metals": "Ga at 1.81 Å (5 O), In at 2.02 Å (5 O), Zn at 2.49 Å (4 O)", "atoms_within_3.5_Å_of_the_moving_O_xyz": "O 0.00 0.00 0.00; Ga -1.57 -0.49 0.75; In 0.88 -0.67 -1.69; Zn 0.04 2.48 0.19; H -1.52 2.16 0.03; O 2.52 0.54 1.31; Ga 2.52 -1.25 0.90; O 0.22 2.15 2.07; O -1.28 -2.00 1.86; O 2.35 -1.88 -0.83; O -2.54 -1.78 -0.48; O -3.11 0.57 0.13; O 2.64 0.62 -1.71; O -2.07 0.49 2.43; Zn -2.30 1.87 -1.30; O -0.52 -2.00 -2.62", "imaginary_wavenumber_cm⁻¹": 102}, "end": {"hydrogen_is": "H on metal", "hydrogen": [{"nearest_O_Å": 2.302, "its_metals": "Zn at 1.61 Å (3 O), Zn at 1.68 Å (4 O)", "Bader_charge_e": -0.4}]}, "end_over_the_start_eV": {"r²SCAN": 0.72, "HSE06": 0.63, "DD-PBE0": 0.59, "HISS": 0.45, "HSE06, relaxed": 0.63}, "barrier_eV": {"r²SCAN": 0.95, "HSE06": 0.9, "DD-PBE0": 0.86, "HISS": 0.75, "HSE06, relaxed": 0.91}, "barrier's_range_across_methods": {"eV": 0.2, "percent_of_their_mean": 23}, "zero-point_change_eV": 0.09, "other_saddles_that_slow_it": [{"over_r²SCAN's_highest_eV": {"r²SCAN": -0.02, "HSE06": -0.04, "DD-PBE0": -0.05, "HISS": -0.05}, "imaginary_wavenumber_cm⁻¹": 57, "zero-point_change_eV": 0.08, "prefactor_THz": {"100 °C": 0.28, "250 °C": 0.51, "400 °C": 0.68}}], "rates": {"100 °C": {"prefactor_THz": 0.27, "log10_of_the_rate_per_second": {"r²SCAN": -1.6, "HSE06": -0.8, "DD-PBE0": -0.3, "HISS": 1.2, "HSE06, relaxed": -0.9}, "range_in_decades": 2.8, "H's_rate_over_D's": 0.7}, "250 °C": {"prefactor_THz": 0.52, "log10_of_the_rate_per_second": {"r²SCAN": 2.3, "HSE06": 2.9, "DD-PBE0": 3.3, "HISS": 4.4, "HSE06, relaxed": 2.9}, "range_in_decades": 2.0, "H's_rate_over_D's": 0.8}, "400 °C": {"prefactor_THz": 0.72, "log10_of_the_rate_per_second": {"r²SCAN": 4.5, "HSE06": 4.9, "DD-PBE0": 5.3, "HISS": 6.1, "HSE06, relaxed": 4.9}, "range_in_decades": 1.6, "H's_rate_over_D's": 0.9}}, "notes": ["Its rates, and H's over D's (in r²SCAN), count the other saddle given too, while the barrier and the prefactor beside them are those of r²SCAN's highest alone. A height over it is from single points at both saddles, as the search left them, with spin tested only at a narrow gap. Relaxed HSE06 takes HSE06's."]}, {"hop": "from H on metal to a hydroxyl", "saddles_on_the_way": 2, "H_moves_Å": [2.51], "film's_change": {"furthest_move": "Zn by 1.46 Å", "move_over_0.5_Å": "2 Zn and 1 In", "bonds_broken": "1 In–O, 2 Ga–O and 3 Zn–O", "bonds_made": "3 Zn–O"}, "saddle": {"its_unstable_mode_moves_most": "H", "hydrogen": [{"nearest_O_Å": 1.268, "next_O_Å": 2.61, "between_those_O_Å": 3.01, "nearest_O's_metals": "Ga at 1.83 Å (5 O), In at 2.05 Å (5 O)", "Bader_charge_e": 0.11}], "atoms_within_3.5_Å_of_the_moving_H_xyz": "H 0.00 0.00 0.00; O 0.34 -1.16 0.39; Zn 0.40 1.69 0.51; Zn -1.52 0.95 -0.85; Ga -1.21 -1.51 1.28; In 1.28 -1.67 -1.36; O -2.54 -0.29 0.53; O 0.60 1.29 2.39; O -1.56 0.02 -2.62; O 2.30 2.16 0.07; O 2.85 -0.24 -1.37; O 2.84 -0.38 1.65; O -1.65 -0.45 2.88; O -0.34 3.37 -0.19", "imaginary_wavenumber_cm⁻¹": 1162}, "end": {"hydrogen_is": "a hydroxyl", "hydrogen": [{"nearest_O_Å": 0.983, "next_O_Å": 1.84, "between_those_O_Å": 2.64, "nearest_O's_metals": "Ga at 1.87 Å (5 O), In at 2.23 Å (4 O)", "Bader_charge_e": 0.61}], "trapped_electrons": {"of_the_highest_filled_level": "In with 4 O has 15% (and gains 0.55 e), Zn with 3 O has 13% (and gains 0.35 e), Zn with 3 O has 13% (and gains 0.33 e)", "closest_of_those_metals": "Zn–Zn at 2.50 Å, against 2.86 in the perfect film"}}, "end_over_the_start_eV": {"r²SCAN": 0.78, "HSE06": 0.66, "DD-PBE0": 0.65, "HISS": 0.71}, "barrier_eV": {"r²SCAN": 1.37, "HSE06": 1.36, "DD-PBE0": 1.36, "HISS": 1.37, "HSE06, relaxed": 1.36}, "barrier's_range_across_methods": {"eV": 0.01, "percent_of_their_mean": 1}, "zero-point_change_eV": 0.03, "rates": {"100 °C": {"prefactor_THz": 2.1, "log10_of_the_rate_per_second": {"r²SCAN": -6.2, "HSE06": -6.0, "DD-PBE0": -6.0, "HISS": -6.2, "HSE06, relaxed": -6.1}, "range_in_decades": 0.1, "H's_rate_over_D's": 3.0}, "250 °C": {"prefactor_THz": 1.3, "log10_of_the_rate_per_second": {"r²SCAN": -1.1, "HSE06": -1.0, "DD-PBE0": -1.0, "HISS": -1.0, "HSE06, relaxed": -1.0}, "range_in_decades": 0.1, "H's_rate_over_D's": 2.0}, "400 °C": {"prefactor_THz": 1.2, "log10_of_the_rate_per_second": {"r²SCAN": 1.8, "HSE06": 1.9, "DD-PBE0": 1.9, "HISS": 1.8, "HSE06, relaxed": 1.9}, "range_in_decades": 0.1, "H's_rate_over_D's": 1.7}}, "notes": ["At the end, relaxing in HSE06 led to another structure, with a move of 0.5 Å, so that has no value."]}, {"hop": "from H on metal to a hydroxyl", "saddles_on_the_way": 4, "H_moves_Å": [2.41], "film's_change": {"furthest_move": "Zn by 1.53 Å", "move_over_0.5_Å": "3 Zn and 2 O", "bonds_broken": "2 In–O and 4 Zn–O", "bonds_made": "3 Zn–O"}, "saddle": {"its_unstable_mode_moves_most": "H", "hydrogen": [{"nearest_O_Å": 1.386, "next_O_Å": 2.8, "between_those_O_Å": 3.28, "nearest_O's_metals": "Ga at 1.83 Å (4 O), Ga at 1.83 Å (4 O)", "its_metals": "Zn at 1.71 Å (3 O), Zn at 1.73 Å (3 O)", "Bader_charge_e": -0.02}], "atoms_within_3.5_Å_of_the_moving_H_xyz": "H 0.00 0.00 0.00; O 0.29 1.35 -0.07; Zn -1.02 -1.15 -0.76; Zn 1.13 -1.15 0.63; Ga 0.87 1.40 -1.80; O -2.40 0.06 -1.43; Ga -0.84 2.61 0.62; O 2.83 -0.15 0.18; O 1.22 -0.95 2.54; O 1.72 -0.08 -2.50; O -1.93 -2.39 0.62; O -1.73 -0.01 2.90; O -0.97 -2.10 -2.49; O -2.59 2.00 0.95; O -0.57 1.67 -2.92; O 1.04 -3.21 0.56", "imaginary_wavenumber_cm⁻¹": 915}, "end": {"hydrogen_is": "a hydroxyl", "hydrogen": [{"nearest_O_Å": 0.984, "next_O_Å": 2.86, "between_those_O_Å": 3.05, "nearest_O's_metals": "Ga at 1.89 Å (4 O), Ga at 1.91 Å (4 O)", "Bader_charge_e": 0.53}], "trapped_electrons": {"of_the_highest_filled_level": "Zn with 3 O has 21% (and gains 0.55 e), Zn with 3 O has 20% (and gains 0.54 e)", "closest_of_those_metals": "Zn–Zn at 2.46 Å, against 2.86 in the perfect film"}}, "end_over_the_start_eV": {"r²SCAN": 0.94, "HSE06": 0.88, "DD-PBE0": 0.88, "HISS": 0.92, "HSE06, relaxed": 0.88}, "barrier_eV": {"r²SCAN": 1.4, "HSE06": 1.39, "DD-PBE0": 1.38, "HISS": 1.36, "HSE06, relaxed": 1.39}, "barrier's_range_across_methods": {"eV": 0.04, "percent_of_their_mean": 3}, "zero-point_change_eV": 0.04, "rates": {"100 °C": {"prefactor_THz": 0.75, "log10_of_the_rate_per_second": {"r²SCAN": -7.0, "HSE06": -6.9, "DD-PBE0": -6.7, "HISS": -6.4, "HSE06, relaxed": -7.0}, "range_in_decades": 0.6, "H's_rate_over_D's": 2.2}, "250 °C": {"prefactor_THz": 0.66, "log10_of_the_rate_per_second": {"r²SCAN": -1.7, "HSE06": -1.6, "DD-PBE0": -1.4, "HISS": -1.2, "HSE06, relaxed": -1.6}, "range_in_decades": 0.4, "H's_rate_over_D's": 1.7}, "400 °C": {"prefactor_THz": 0.63, "log10_of_the_rate_per_second": {"r²SCAN": 1.3, "HSE06": 1.4, "DD-PBE0": 1.5, "HISS": 1.6, "HSE06, relaxed": 1.4}, "range_in_decades": 0.3, "H's_rate_over_D's": 1.5}}}]}], "note_on_the_runs": "A run of rough relaxations has up to four, with the time of all and the steps of the longest.", "run_times": ["rough r²SCAN relaxations of a search, in our DFT code, 9 runs (174 atoms): 245 to 371 s each on 8 vCPUs (AMD EPYC).", "rough r²SCAN bands, with their saddles and descents, in our DFT code, 21 runs (174 atoms): 94 to 7,757 s each on 8 vCPUs (AMD EPYC, Intel Xeon).", "rough r²SCAN relaxations of a search, in our DFT code, 7 runs (174 atoms): 489 to 757 s each on 4 vCPUs (AMD EPYC).", "rough r²SCAN bands, with their saddles and descents, in our DFT code, 25 runs (174 atoms): 190 to 5,249 s each on 4 vCPUs (AMD EPYC, Intel Xeon).", "r²SCAN saddle search and single point, in our DFT code, 4 runs (174 atoms): 273 to 525 s each on 8 vCPUs (AMD EPYC, Intel Xeon).", "single points in HSE06, DD-PBE0, HISS, with the search for lower states, in our DFT code, 6 runs (174 atoms): 42 to 56 s each on one H100.", "HSE06 saddle search and single point, in our DFT code, 3 runs (174 atoms): 30 to 37 s each on one H100.", "r²SCAN relaxation and single point, in our DFT code, 3 runs (174 atoms): 152 to 202 s each on 8 vCPUs (AMD EPYC).", "HSE06 relaxation and single point, in our DFT code, 3 runs (174 atoms): 29 to 40 s each on one H100.", "the whole cell's rough r²SCAN force constants, by finite differences, in our DFT code, 5 runs (174 atoms): 190 to 217 s each on one H100.", "single points in r²SCAN, HSE06, DD-PBE0, HISS, with the search for lower states, in our DFT code, 2 runs (174 atoms): 41 to 49 s each on one H100."]}